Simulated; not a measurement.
{"formula": "TiRh2P12", "space_group": "C2/c", "property": "orbital make-up of the electronic states", "method": {"name": "r²SCAN, with Löwdin's projections of the states", "program": "our DFT code", "known_error": "In our tests on 61 crystals, our DFT code and VASP agreed within 0.05 eV on a centre and 1 point on a share nine times in ten, but another choice of orbitals often changes a share by 10 to 60% of itself, and typically moves a centre by 0.1 eV, or by 0.3 for an early metal's d and 0.7 for a metal's p."}, "notes": ["Our DFT code projects the states on free atoms' orbitals, made orthogonal by Löwdin's method, and our own script averages over energy, so counts and shares are approximate.", "A shell's centre is the mean energy of the middle 80% of its filled states, over all its element's atoms, and its marks are the means around their 10% and 90% points. Its count includes its share of the bonds, so a formally empty shell has one too.", "Energies are from the Fermi level, and states are counted down to −12 eV, or −17 for Ti 3d and P 3p. A shell may have gaps between its marks, so its centre is a mean and needn't be a level. Weight in a distant band can pull a mark far out, and the centre too.", "Densities of states are of both spins, and are converged to about 5%, except beside narrow peaks and in dips. Those at the Fermi level are averaged over about 0.1 eV, so beside a steep edge they take in its tail.", "The rest of the states lies in shells that aren't named, such as most elements' outer s, or in no orbital, as between the atoms. Most metals' empty p shells aren't projected on, so their neighbours' counts and shares take in part of that weight.", "The remaining notes are on the crystal's structure and ground state.", "r²SCAN can give a metal moments that are too large, or that the real one lacks, and can choose the wrong order."], "structure": {"cell": {"a": 16.895, "b": 5.794, "c": 10.923, "beta": 117.64}, "sites": [["Ti", "4e", 0, 0.1969, 0.25], ["Rh", "8f", 0.1696, 0.3212, 0.0522], ["P", "8f", 0.0228, 0.4593, 0.9209], ["P", "8f", 0.0647, 0.1444, 0.6721], ["P", "8f", 0.1118, 0.0587, 0.5076], ["P", "8f", 0.1518, 0.333, 0.2532], ["P", "8f", 0.1808, 0.3167, 0.8448], ["P", "8f", 0.2265, 0.3004, 0.5756]], "relaxed_in": "r²SCAN", "starting_structure": "a guess, made by putting other elements into another crystal's structure, and relaxing or resizing it with learned potentials"}, "values": {"filled_shells": {"Ti 3d": {"electrons_per_atom": 3.0, "centre_eV": -2.31, "lower_mark_eV": -6.3, "upper_mark_eV": -0.4}, "Rh 4d": {"electrons_per_atom": 8.1, "centre_eV": -4.27, "lower_mark_eV": -7.0, "upper_mark_eV": -2.4}, "P 3p": {"electrons_per_atom": 3.4, "centre_eV": -5.28, "lower_mark_eV": -10.8, "upper_mark_eV": -2.1}}, "states_at_the_fermi_level_per_eV_per_atom": 0.15, "mean_states_per_eV_per_atom_in_ranges_from_the_fermi_level": {"−1.5 to 0 eV": 0.15, "−0.3 to 0 eV": 0.13, "0 to 0.3 eV": 0.23, "0 to 1.5 eV": 0.45}, "shares_at_the_fermi_level_percent": {"P 3p": 44, "Ti 3d": 26, "Rh 4d": 10, "the rest": 20}, "states_at_the_fermi_level_per_eV_per_atom_of_its_element": {"Ti 3d": 0.59, "Rh 4d": 0.11, "P 3p": 0.081}}, "ground_state": {"method": "r²SCAN", "program": "our DFT code", "energy_above_hull_meV_per_atom": 30, "magnetic_order": "ferromagnetic"}, "notes_on_the_results": {"notes": ["Within 1.5 eV of the Fermi level the density of states, per eV and atom and averaged over about 0.1 eV, is highest (0.62) at the upper end of that range. Within 1.5 eV of the Fermi level it is lowest (0.066) at −0.90 eV."]}, "run_times": {"this_property": ["Our DFT code, r²SCAN single point with density of states (30 atoms, 7×7×7 k-mesh, 13×13×13 k-mesh for the density of states, spin-polarised): 12 min on 16 vCPUs (AMD EPYC)."]}}